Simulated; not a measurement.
{"series": "On fluorides and fluorinated surfaces, a metal atom takes 2 N₂H₄", "what_changes": "the surface", "about": "These values are gathered from the members' own records, and the series may have further members that aren't given here. A pair of members is compared in the methods that have both. The methods disagree on it if two put it in opposite orders, each by more than any stated margin, and it's otherwise too close to tell if one is within that margin. Signs are counted likewise. A percentage is null where the mean size is within the margin. Agreement between methods doesn't show that they're right.", "quantities": [{"quantity": "the energy to take up the last ligand, in eV", "methods_and_checks": ["A model of a step in thermal atomic layer etching. Materials and reagents are varied systematically, so this pair needn't be a known or workable etch. Each value is the energy of its equation's right side less the left, so a large positive one is a very unfavourable step. What isn't in square brackets is a gas. Each gas is the one written molecule, though some would condense or form dimers, as those of Al and Ga do strongly. Plane-wave PAW DFT, with no zero-point terms. Learned potentials proposed the structures, r²SCAN+rVV10 converged them, and any other method is a single point on those. RPBE has no dispersion term, so can put a state that dispersion binds, as it does a large adsorbed molecule, far too high. This sort of step hasn't been checked against measurements on surfaces. With two or more ligands on the atom, one search alone can miss a far lower form. "], "members": [{"member": "GaF₃(01-12) at its fivefold site", "note": "[Ga with 1 N₂H₄] + N₂H₄ → [Ga with 2 N₂H₄]. With 2 N₂H₄, 1 of the surface's own F has gone to a new site, and that state's energy includes this, on which the methods can differ much. By a learned potential, the surface with 2 N₂H₄ on its Ga atom is metastable by about 2.5 eV.", "r²SCAN+rVV10": -1.71, "HSE06-D3(BJ)": -1.3, "rev-vdW-DF2": -1.41, "RPBE": 0.0, "ωB97M-V": -1.58}, {"member": "HfF₄(100)", "note": "[Hf with 1 N₂H₄] + N₂H₄ → [Hf with 2 N₂H₄].", "r²SCAN+rVV10": -1.6, "HSE06-D3(BJ)": -1.38, "rev-vdW-DF2": -1.34, "RPBE": -0.38, "ωB97M-V": -1.59}, {"member": "InF₃(01-12)", "note": "[In with 1 N₂H₄] + N₂H₄ → [In with 2 N₂H₄]. With 2 N₂H₄, 1 N₂H₄ lies under the surface, and no way there was calculated. So that state's energy isn't that of binding on top. With 2 N₂H₄, the In atom has moved 2.1 Å from its site, and is already partly removed. By a learned potential, the surface with 2 N₂H₄ on its In atom is metastable by about 0.5 eV.", "r²SCAN+rVV10": -1.1, "HSE06-D3(BJ)": -1.01, "rev-vdW-DF2": -1.13, "RPBE": -0.1, "ωB97M-V": -0.97}, {"member": "LaF₃(0001)", "note": "One of its states wasn't found as a sound minimum, though it may have one."}, {"member": "LiF(100)", "note": "One of its states wasn't found as a sound minimum, though it may have one."}, {"member": "MgF₂(110)", "note": "One of its states wasn't found as a sound minimum, though it may have one."}, {"member": "ScF₃(100) at its fivefold site", "note": "[Sc with 1 N₂H₄] + N₂H₄ → [Sc with 2 N₂H₄]. With 2 N₂H₄, 1 of the surface's own F has gone to a new site, and that state's energy includes this, on which the methods can differ much. By a learned potential, the surface with 2 N₂H₄ on its Sc atom is metastable by about 0.7 eV. Its own record lists a doubt.", "r²SCAN+rVV10": -1.34, "HSE06-D3(BJ)": -1.08, "rev-vdW-DF2": -1.06, "RPBE": -0.04, "ωB97M-V": -1.29}, {"member": "SnF₄(001)", "note": "[Sn with 1 N₂H₄] + N₂H₄ → [Sn with 2 N₂H₄].", "r²SCAN+rVV10": -1.31, "HSE06-D3(BJ)": -1.27, "rev-vdW-DF2": -1.25, "RPBE": -0.57, "ωB97M-V": -1.2}, {"member": "ZnF₂(110)", "note": "[Zn with 1 N₂H₄] + N₂H₄ → [Zn with 2 N₂H₄]. By a learned potential, the surface with 2 N₂H₄ on its Zn atom is metastable by about 0.9 eV.", "r²SCAN+rVV10": -0.77, "HSE06-D3(BJ)": -0.66, "rev-vdW-DF2": -0.72, "RPBE": -0.22, "ωB97M-V": -0.73}, {"member": "fluorinated bixbyite In₂O₃(111), with 3.4 F per nm²", "note": "[In with 1 N₂H₄] + N₂H₄ → [In with 2 N₂H₄]. With 2 N₂H₄, 1 of the surface's own F has gone to a new site, and that state's energy includes this, on which the methods can differ much. In r²SCAN+rVV10 the last N₂H₄'s uptake costs energy. Only forms that hold it on this In atom were counted, so that state may be a forced one, whose energy includes the cost of opening the site, or a lower form was missed. The bonds that tie the atom to the surface fall from 6 to 4. By a learned potential, the surface with 2 N₂H₄ on its In atom is metastable by about 2.2 eV.", "r²SCAN+rVV10": 0.26, "HSE06-D3(BJ)": 0.3, "rev-vdW-DF2": 0.44, "RPBE": 1.46, "ωB97M-V": 0.35}, {"member": "fluorinated monoclinic HfO₂(-111), with 18.3 F per nm²", "note": "[Hf with 1 N₂H₄] + N₂H₄ → [Hf with 2 N₂H₄]. It starts from a rebuilt surface, 1.19 eV below the prepared one in r²SCAN+rVV10, in which the Hf atom has already come out onto the surface, 6.3 Å from its site, and has 6 F as neighbours. An O and an F have also traded sites 8 Å from that atom, which gives 0.2 eV of that gain. With 1 N₂H₄, 1 of the surface's own O has changed site. That state's energy includes this, on which the methods can differ much. With 1 N₂H₄, the Hf atom has moved 6.4 Å from its place in the rebuilt surface. With 2 N₂H₄, 1 of the surface's own O has changed site. That state's energy includes this, on which the methods can differ much. With 2 N₂H₄, the Hf atom has moved 6.4 Å from its place in the rebuilt surface. The whole face can rebuild to a lower form. Its own record lists a doubt.", "r²SCAN+rVV10": -1.49, "HSE06-D3(BJ)": -1.44, "rev-vdW-DF2": -1.38, "ωB97M-V": -1.47}, {"member": "fluorinated monoclinic ZrO₂(-111), with 18.0 F per nm²", "note": "[Zr with 1 N₂H₄] + N₂H₄ → [Zr with 2 N₂H₄]. It starts from a rebuilt surface, 0.85 eV below the prepared one in r²SCAN+rVV10, in which the Zr atom has already come out onto the surface, 6.4 Å from its site, and has 6 F as neighbours. An O and an F have also traded sites 8 Å from that atom, which gives 0.2 eV of that gain. With 1 N₂H₄, 1 of the surface's own O has changed site. That state's energy includes this, on which the methods can differ much. With 1 N₂H₄, the Zr atom has moved 6.4 Å from its place in the rebuilt surface. With 2 N₂H₄, 1 of the surface's own O has changed site. That state's energy includes this, on which the methods can differ much. With 2 N₂H₄, the Zr atom has moved 6.4 Å from its place in the rebuilt surface. The whole face can rebuild to a lower form. Its own record lists a doubt.", "r²SCAN+rVV10": -1.43, "HSE06-D3(BJ)": -1.39, "rev-vdW-DF2": -1.33, "RPBE": -0.82, "ωB97M-V": -1.41}, {"member": "fluorinated rutile SnO₂(110), with 9.3 F per nm²", "note": "[Sn with 1 N₂H₄] + N₂H₄ → [Sn with 2 N₂H₄]. With 1 N₂H₄, 1 of the surface's own F has gone to a new site, and that state's energy includes this, on which the methods can differ much. With 2 N₂H₄, 1 of the surface's own F has gone to a new site, and that state's energy includes this, on which the methods can differ much. By a learned potential, the surface with 2 N₂H₄ on its Sn atom is metastable by about 2.4 eV. Its own record lists a doubt.", "r²SCAN+rVV10": -0.01, "HSE06-D3(BJ)": 0.19, "rev-vdW-DF2": 0.1}, {"member": "fluorinated wurtzite ZnO(10-10), with 11.9 F per nm²", "note": "[Zn with 1 N₂H₄] + N₂H₄ → [Zn with 2 N₂H₄]. With 1 N₂H₄, 1 of the surface's own O has changed site. That state's energy includes this, on which the methods can differ much. With 2 N₂H₄, 1 of the surface's own O has changed site. That state's energy includes this, on which the methods can differ much. With 2 N₂H₄, the Zn atom has moved 4.5 Å from its site, and is already partly removed. The whole face can rebuild to a lower form.", "r²SCAN+rVV10": -1.62, "HSE06-D3(BJ)": -1.44, "rev-vdW-DF2": -1.43, "RPBE": -0.79, "ωB97M-V": -1.54}, {"member": "fluorinated α-Al₂O₃(0001), with 10.2 F per nm²", "note": "[Al with 1 N₂H₄] + N₂H₄ → [Al with 2 N₂H₄]. It starts from a rebuilt surface, 0.97 eV below the prepared one in r²SCAN+rVV10, in which the Al atom has moved 5.5 Å and has 3 F and 3 O as neighbours. With 1 N₂H₄, 1 of the surface's own F has gone to a new site, and that state's energy includes this, on which the methods can differ much. With 2 N₂H₄, 1 of the surface's own F has gone to a new site, and that state's energy includes this, on which the methods can differ much. By a learned potential, the surface with 2 N₂H₄ on its Al atom is metastable by about 0.3 eV. Its own record lists a doubt.", "r²SCAN+rVV10": -1.59, "HSE06-D3(BJ)": -1.48, "rev-vdW-DF2": -1.45, "RPBE": -0.66, "ωB97M-V": -1.55}, {"member": "fluorinated α-Al₂O₃(0001), with 15.3 F per nm²", "note": "One of its states wasn't found as a sound minimum, though it may have one."}, {"member": "fluorinated β-Ga₂O₃(010), with 11.6 F per nm²", "note": "[Ga with 1 N₂H₄] + N₂H₄ → [Ga with 2 N₂H₄]. With 2 N₂H₄, 1 of the surface's own F has gone to a new site, and that state's energy includes this, on which the methods can differ much. By a learned potential, the surface with 2 N₂H₄ on its Ga atom is metastable by about 0.7 eV. The whole face can rebuild to a lower form.", "r²SCAN+rVV10": -1.35, "HSE06-D3(BJ)": -1.19, "rev-vdW-DF2": -1.08, "RPBE": -0.06, "ωB97M-V": -1.23}, {"member": "α-AlF₃(01-12) at its fivefold site", "note": "[Al with 1 N₂H₄] + N₂H₄ → [Al with 2 N₂H₄]. With 1 N₂H₄, 1 of the surface's own F has gone to a new site, and that state's energy includes this, on which the methods can differ much. With 2 N₂H₄, 1 of the surface's own F has gone to a new site, and that state's energy includes this, on which the methods can differ much. By a learned potential, the surface with 2 N₂H₄ on its Al atom is metastable by about 1.9 eV.", "r²SCAN+rVV10": -0.81, "HSE06-D3(BJ)": -0.62, "rev-vdW-DF2": -0.54, "ωB97M-V": -0.71}, {"member": "α-AlF₃(01-12) at its sixfold site", "note": "[Al with 1 N₂H₄] + N₂H₄ → [Al with 2 N₂H₄]. With 1 N₂H₄, 1 of the surface's own F has gone to a new site, and that state's energy includes this, on which the methods can differ much. With 2 N₂H₄, the Al atom has moved 2.8 Å from its site, and is already partly removed. By a learned potential, the surface with 2 N₂H₄ on its Al atom is metastable by about 1.5 eV.", "r²SCAN+rVV10": -0.78, "rev-vdW-DF2": -0.86, "RPBE": -0.82}, {"member": "α-AlF₃(01-12) with one added AlF₃ unit", "note": "[Al with 1 N₂H₄] + N₂H₄ → [Al with 2 N₂H₄]. With 1 N₂H₄, the Al atom has moved 3.1 Å from its site. By a learned potential, the surface with 2 N₂H₄ on its Al atom is metastable by about 0.4 eV.", "r²SCAN+rVV10": -1.91, "HSE06-D3(BJ)": -1.91, "rev-vdW-DF2": -1.8, "RPBE": -1.41, "ωB97M-V": -1.84}, {"member": "β-ZrF₄(100)", "note": "[Zr with 1 N₂H₄] + N₂H₄ → [Zr with 2 N₂H₄].", "r²SCAN+rVV10": -1.55, "HSE06-D3(BJ)": -1.28, "rev-vdW-DF2": -1.25, "ωB97M-V": -1.51}, {"member": "β-ZrF₄(100) with one added ZrF₄ unit", "note": "[Zr with 1 N₂H₄] + N₂H₄ → [Zr with 2 N₂H₄]. It starts from a rebuilt surface, 0.06 eV below the prepared one in r²SCAN+rVV10, in which the Zr atom has 6 F as neighbours. HSE06-D3(BJ), rev-vdW-DF2 and above all RPBE put the prepared surface below the rebuilt one, which shifts their values wherever only one side is rebuilt. With 1 N₂H₄, 1 of the surface's own F has gone to a new site, and that state's energy includes this, on which the methods can differ much. With 2 N₂H₄, 1 of the surface's own F has gone to a new site, and that state's energy includes this, on which the methods can differ much.", "r²SCAN+rVV10": -1.44, "HSE06-D3(BJ)": -1.3, "rev-vdW-DF2": -1.3, "RPBE": -0.63, "ωB97M-V": -1.42}]}, {"quantity": "the energy for the atom to leave with its ligands, in eV", "methods_and_checks": ["A model of a step in thermal atomic layer etching. Materials and reagents are varied systematically, so this pair needn't be a known or workable etch. Each value is the energy of its equation's right side less the left, so a large positive one is a very unfavourable step. What isn't in square brackets is a gas. Each gas is the one written molecule, though some would condense or form dimers, as those of Al and Ga do strongly. Plane-wave PAW DFT, with no zero-point terms. Learned potentials proposed the structures, r²SCAN+rVV10 converged them, and any other method is a single point on those. RPBE has no dispersion term, so can put a state that dispersion binds, as it does a large adsorbed molecule, far too high. This sort of step hasn't been checked against measurements on surfaces. With two or more ligands on the atom, one search alone can miss a far lower form. "], "members": [{"member": "GaF₃(01-12) at its fivefold site", "note": "[Ga with 2 N₂H₄] → [vacancy] + GaF₃(N₂H₄)₂. With 2 N₂H₄, 1 of the surface's own F has gone to a new site, and that state's energy includes this, on which the methods can differ much. By a learned potential, the surface with 2 N₂H₄ on its Ga atom is metastable by about 2.5 eV. In r²SCAN+rVV10 the vacancy can heal by 1.1 eV.", "r²SCAN+rVV10": 6.15, "HSE06-D3(BJ)": 5.33, "rev-vdW-DF2": 4.97, "RPBE": 1.95, "ωB97M-V": 5.9}, {"member": "HfF₄(100)", "note": "[Hf with 2 N₂H₄] → [vacancy] + HfF₄(N₂H₄)₂.", "r²SCAN+rVV10": 4.97, "HSE06-D3(BJ)": 4.27, "rev-vdW-DF2": 3.73, "RPBE": 0.54, "ωB97M-V": 5.03}, {"member": "InF₃(01-12)", "note": "[In with 2 N₂H₄] → [vacancy] + InF₃(N₂H₄)₂. With 2 N₂H₄, 1 N₂H₄ lies under the surface, and no way there was calculated. So that state's energy isn't that of binding on top. With 2 N₂H₄, the In atom has moved 2.1 Å from its site, and is already partly removed. By a learned potential, the surface with 2 N₂H₄ on its In atom is metastable by about 0.5 eV.", "r²SCAN+rVV10": 4.92, "HSE06-D3(BJ)": 4.3, "rev-vdW-DF2": 4.07, "RPBE": 1.32, "ωB97M-V": 4.63}, {"member": "LaF₃(0001)", "note": "One of its states wasn't found as a sound minimum, though it may have one."}, {"member": "LiF(100)", "note": "One of its states wasn't found as a sound minimum, though it may have one."}, {"member": "MgF₂(110)", "note": "One of its states wasn't found as a sound minimum, though it may have one."}, {"member": "ScF₃(100) at its fivefold site", "note": "[Sc with 2 N₂H₄] → [vacancy] + ScF₃(N₂H₄)₂. With 2 N₂H₄, 1 of the surface's own F has gone to a new site, and that state's energy includes this, on which the methods can differ much. By a learned potential, the surface with 2 N₂H₄ on its Sc atom is metastable by about 0.7 eV. In r²SCAN+rVV10 the vacancy can heal by 0.5 eV. Its own record lists a doubt.", "r²SCAN+rVV10": 5.71, "HSE06-D3(BJ)": 5.94, "rev-vdW-DF2": 5.21, "RPBE": 3.76, "ωB97M-V": 5.75}, {"member": "SnF₄(001)", "note": "[Sn with 2 N₂H₄] → [vacancy] + SnF₄(N₂H₄)₂.", "r²SCAN+rVV10": 4.77, "HSE06-D3(BJ)": 4.25, "rev-vdW-DF2": 3.93, "RPBE": 1.76, "ωB97M-V": 4.46}, {"member": "ZnF₂(110)", "note": "[Zn with 2 N₂H₄] → [vacancy] + ZnF₂(N₂H₄)₂. By a learned potential, the surface with 2 N₂H₄ on its Zn atom is metastable by about 0.9 eV. In r²SCAN+rVV10 the vacancy can heal by 0.7 eV.", "r²SCAN+rVV10": 4.9, "HSE06-D3(BJ)": 4.31, "rev-vdW-DF2": 4.0, "RPBE": 1.95, "ωB97M-V": 4.72}, {"member": "fluorinated bixbyite In₂O₃(111), with 3.4 F per nm²", "note": "[In with 2 N₂H₄] → [vacancy] + InF₃(N₂H₄)₂. With 2 N₂H₄, 1 of the surface's own F has gone to a new site, and that state's energy includes this, on which the methods can differ much. In r²SCAN+rVV10 the last N₂H₄'s uptake costs energy. Only forms that hold it on this In atom were counted, so that state may be a forced one, whose energy includes the cost of opening the site, or a lower form was missed. The bonds that tie the atom to the surface fall from 6 to 4. By a learned potential, the surface with 2 N₂H₄ on its In atom is metastable by about 2.2 eV.", "r²SCAN+rVV10": 4.44, "HSE06-D3(BJ)": 4.02, "rev-vdW-DF2": 3.32, "RPBE": 0.57, "ωB97M-V": 4.45}, {"member": "fluorinated monoclinic HfO₂(-111), with 18.3 F per nm²", "note": "[Hf with 2 N₂H₄] → [vacancy] + HfF₄(N₂H₄)₂. It starts from a rebuilt surface, 1.19 eV below the prepared one in r²SCAN+rVV10, in which the Hf atom has already come out onto the surface, 6.3 Å from its site, and has 6 F as neighbours. An O and an F have also traded sites 8 Å from that atom, which gives 0.2 eV of that gain. With 2 N₂H₄, 1 of the surface's own O has changed site. That state's energy includes this, on which the methods can differ much. With 2 N₂H₄, the Hf atom has moved 6.4 Å from its place in the rebuilt surface. The whole face can rebuild to a lower form. Its own record lists a doubt.", "r²SCAN+rVV10": 3.98, "HSE06-D3(BJ)": 3.59, "rev-vdW-DF2": 3.02, "RPBE": 0.39, "ωB97M-V": 4.07}, {"member": "fluorinated monoclinic ZrO₂(-111), with 18.0 F per nm²", "note": "[Zr with 2 N₂H₄] → [vacancy] + ZrF₄(N₂H₄)₂. It starts from a rebuilt surface, 0.85 eV below the prepared one in r²SCAN+rVV10, in which the Zr atom has already come out onto the surface, 6.4 Å from its site, and has 6 F as neighbours. An O and an F have also traded sites 8 Å from that atom, which gives 0.2 eV of that gain. With 2 N₂H₄, 1 of the surface's own O has changed site. That state's energy includes this, on which the methods can differ much. With 2 N₂H₄, the Zr atom has moved 6.4 Å from its place in the rebuilt surface. The whole face can rebuild to a lower form. Its own record lists a doubt.", "r²SCAN+rVV10": 3.88, "HSE06-D3(BJ)": 3.57, "rev-vdW-DF2": 3.02, "RPBE": 0.36, "ωB97M-V": 3.96}, {"member": "fluorinated rutile SnO₂(110), with 9.3 F per nm²", "note": "[Sn with 2 N₂H₄] → [vacancy] + SnF₄(N₂H₄)₂. With 2 N₂H₄, 1 of the surface's own F has gone to a new site, and that state's energy includes this, on which the methods can differ much. By a learned potential, the surface with 2 N₂H₄ on its Sn atom is metastable by about 2.4 eV. Its own record lists a doubt.", "r²SCAN+rVV10": 4.32, "HSE06-D3(BJ)": 4.1, "rev-vdW-DF2": 3.22, "ωB97M-V": 4.41}, {"member": "fluorinated wurtzite ZnO(10-10), with 11.9 F per nm²", "note": "[Zn with 2 N₂H₄] → [vacancy] + ZnF₂(N₂H₄)₂. With 2 N₂H₄, 1 of the surface's own O has changed site. That state's energy includes this, on which the methods can differ much. With 2 N₂H₄, the Zn atom has moved 4.5 Å from its site, and is already partly removed. Around the vacancy, 1 of the surface's own O has changed site. That state's energy includes this, on which the methods can differ much. The whole face can rebuild to a lower form.", "r²SCAN+rVV10": 4.07, "HSE06-D3(BJ)": 3.59, "rev-vdW-DF2": 3.25, "RPBE": 1.31, "ωB97M-V": 3.89}, {"member": "fluorinated α-Al₂O₃(0001), with 10.2 F per nm²", "note": "[Al with 2 N₂H₄] → [vacancy] + AlF₃(N₂H₄)₂. It starts from a rebuilt surface, 0.97 eV below the prepared one in r²SCAN+rVV10, in which the Al atom has moved 5.5 Å and has 3 F and 3 O as neighbours. With 2 N₂H₄, 1 of the surface's own F has gone to a new site, and that state's energy includes this, on which the methods can differ much. By a learned potential, the surface with 2 N₂H₄ on its Al atom is metastable by about 0.3 eV. Its own record lists a doubt.", "r²SCAN+rVV10": 5.53, "HSE06-D3(BJ)": 5.43, "rev-vdW-DF2": 4.97, "RPBE": 3.05, "ωB97M-V": 5.43}, {"member": "fluorinated α-Al₂O₃(0001), with 15.3 F per nm²", "note": "One of its states wasn't found as a sound minimum, though it may have one."}, {"member": "fluorinated β-Ga₂O₃(010), with 11.6 F per nm²", "note": "[Ga with 2 N₂H₄] → [vacancy] + GaF₃(N₂H₄)₂. With 2 N₂H₄, 1 of the surface's own F has gone to a new site, and that state's energy includes this, on which the methods can differ much. By a learned potential, the surface with 2 N₂H₄ on its Ga atom is metastable by about 0.7 eV. In r²SCAN+rVV10 the vacancy can heal by 1.2 eV. The whole face can rebuild to a lower form.", "r²SCAN+rVV10": 5.69, "HSE06-D3(BJ)": 5.09, "rev-vdW-DF2": 4.58, "RPBE": 1.73, "ωB97M-V": 5.6}, {"member": "α-AlF₃(01-12) at its fivefold site", "note": "[Al with 2 N₂H₄] → [vacancy] + AlF₃(N₂H₄)₂. With 2 N₂H₄, 1 of the surface's own F has gone to a new site, and that state's energy includes this, on which the methods can differ much. By a learned potential, the surface with 2 N₂H₄ on its Al atom is metastable by about 1.9 eV. In r²SCAN+rVV10 the vacancy can heal by 0.7 eV.", "r²SCAN+rVV10": 6.18, "HSE06-D3(BJ)": 5.49, "rev-vdW-DF2": 5.05, "RPBE": 1.99, "ωB97M-V": 5.93}, {"member": "α-AlF₃(01-12) at its sixfold site", "note": "[Al with 2 N₂H₄] → [vacancy] + AlF₃(N₂H₄)₂. With 2 N₂H₄, the Al atom has moved 2.8 Å from its site, and is already partly removed. By a learned potential, the surface with 2 N₂H₄ on its Al atom is metastable by about 1.5 eV. In r²SCAN+rVV10 the vacancy can heal by 0.8 eV.", "r²SCAN+rVV10": 6.2, "HSE06-D3(BJ)": 5.8, "rev-vdW-DF2": 5.43, "RPBE": 3.5, "ωB97M-V": 6.03}, {"member": "α-AlF₃(01-12) with one added AlF₃ unit", "note": "[Al with 2 N₂H₄] → [vacancy] + AlF₃(N₂H₄)₂. By a learned potential, the surface with 2 N₂H₄ on its Al atom is metastable by about 0.4 eV.", "r²SCAN+rVV10": 4.65, "HSE06-D3(BJ)": 4.31, "rev-vdW-DF2": 4.05, "RPBE": 2.26, "ωB97M-V": 4.48}, {"member": "β-ZrF₄(100)", "note": "[Zr with 2 N₂H₄] → [vacancy] + ZrF₄(N₂H₄)₂.", "r²SCAN+rVV10": 4.74, "HSE06-D3(BJ)": 4.09, "rev-vdW-DF2": 3.57, "ωB97M-V": 4.74}, {"member": "β-ZrF₄(100) with one added ZrF₄ unit", "note": "[Zr with 2 N₂H₄] → [vacancy] + ZrF₄(N₂H₄)₂. It starts from a rebuilt surface, 0.06 eV below the prepared one in r²SCAN+rVV10, in which the Zr atom has 6 F as neighbours. HSE06-D3(BJ), rev-vdW-DF2 and above all RPBE put the prepared surface below the rebuilt one, which shifts their values wherever only one side is rebuilt. With 2 N₂H₄, 1 of the surface's own F has gone to a new site, and that state's energy includes this, on which the methods can differ much.", "r²SCAN+rVV10": 3.55, "HSE06-D3(BJ)": 3.02, "rev-vdW-DF2": 2.67, "RPBE": 0.2, "ωB97M-V": 3.5}]}, {"quantity": "the energy of the whole removal from this site, in eV", "methods_and_checks": ["A model of a step in thermal atomic layer etching. Materials and reagents are varied systematically, so this pair needn't be a known or workable etch. Each value is the energy of its equation's right side less the left, so a large positive one is a very unfavourable step. What isn't in square brackets is a gas. Each gas is the one written molecule, though some would condense or form dimers, as those of Al and Ga do strongly. Plane-wave PAW DFT, with no zero-point terms. Learned potentials proposed the structures, r²SCAN+rVV10 converged them, and any other method is a single point on those. RPBE has no dispersion term, so can put a state that dispersion binds, as it does a large adsorbed molecule, far too high. This sort of step hasn't been checked against measurements on surfaces. With two or more ligands on the atom, one search alone can miss a far lower form. "], "members": [{"member": "GaF₃(01-12) at its fivefold site", "note": "[surface] + 2 N₂H₄ → [vacancy] + GaF₃(N₂H₄)₂. In r²SCAN+rVV10 the vacancy can heal by 1.1 eV.", "r²SCAN+rVV10": 1.8, "HSE06-D3(BJ)": 1.59, "rev-vdW-DF2": 1.17, "RPBE": 0.36, "ωB97M-V": 1.81}, {"member": "HfF₄(100)", "note": "[surface] + 2 N₂H₄ → [vacancy] + HfF₄(N₂H₄)₂.", "r²SCAN+rVV10": 1.28, "HSE06-D3(BJ)": 1.07, "rev-vdW-DF2": 0.62, "ωB97M-V": 1.38}, {"member": "InF₃(01-12)", "note": "[surface] + 2 N₂H₄ → [vacancy] + InF₃(N₂H₄)₂.", "r²SCAN+rVV10": 1.9, "HSE06-D3(BJ)": 1.67, "rev-vdW-DF2": 1.23, "RPBE": 0.49, "ωB97M-V": 1.86}, {"member": "LaF₃(0001)", "note": "[surface] + 2 N₂H₄ → [vacancy] + LaF₃(N₂H₄)₂.", "r²SCAN+rVV10": 4.18, "HSE06-D3(BJ)": 3.87, "rev-vdW-DF2": 3.38, "RPBE": 1.77, "ωB97M-V": 4.39}, {"member": "LiF(100)", "note": "[surface] + 2 N₂H₄ → [vacancy] + LiF(N₂H₄)₂.", "r²SCAN+rVV10": 2.18, "HSE06-D3(BJ)": 2.29, "rev-vdW-DF2": 1.94, "RPBE": 1.73, "ωB97M-V": 2.17}, {"member": "MgF₂(110)", "note": "[surface] + 2 N₂H₄ → [vacancy] + MgF₂(N₂H₄)₂. In r²SCAN+rVV10 the vacancy can heal by 1.0 eV.", "r²SCAN+rVV10": 3.49, "HSE06-D3(BJ)": 3.38, "rev-vdW-DF2": 2.98, "RPBE": 2.43, "ωB97M-V": 3.38}, {"member": "ScF₃(100) at its fivefold site", "note": "[surface] + 2 N₂H₄ → [vacancy] + ScF₃(N₂H₄)₂. In r²SCAN+rVV10 the vacancy can heal by 0.5 eV. Its own record lists a doubt.", "r²SCAN+rVV10": 2.3, "HSE06-D3(BJ)": 2.92, "rev-vdW-DF2": 2.27, "RPBE": 2.61, "ωB97M-V": 2.42}, {"member": "SnF₄(001)", "note": "[surface] + 2 N₂H₄ → [vacancy] + SnF₄(N₂H₄)₂.", "r²SCAN+rVV10": 1.7, "HSE06-D3(BJ)": 1.48, "rev-vdW-DF2": 0.78, "RPBE": -0.25, "ωB97M-V": 1.64}, {"member": "ZnF₂(110)", "note": "[surface] + 2 N₂H₄ → [vacancy] + ZnF₂(N₂H₄)₂. In r²SCAN+rVV10 the vacancy can heal by 0.7 eV.", "r²SCAN+rVV10": 1.78, "HSE06-D3(BJ)": 1.54, "rev-vdW-DF2": 1.18, "ωB97M-V": 1.74}, {"member": "fluorinated bixbyite In₂O₃(111), with 3.4 F per nm²", "note": "[surface] + 2 N₂H₄ → [vacancy] + InF₃(N₂H₄)₂.", "r²SCAN+rVV10": 3.7, "HSE06-D3(BJ)": 3.43, "rev-vdW-DF2": 2.93, "RPBE": 1.88, "ωB97M-V": 3.87}, {"member": "fluorinated monoclinic HfO₂(-111), with 18.3 F per nm²", "note": "[surface] + 2 N₂H₄ → [vacancy] + HfF₄(N₂H₄)₂. It starts from a rebuilt surface, 1.19 eV below the prepared one in r²SCAN+rVV10, in which the Hf atom has already come out onto the surface, 6.3 Å from its site, and has 6 F as neighbours. An O and an F have also traded sites 8 Å from that atom, which gives 0.2 eV of that gain. The whole face can rebuild to a lower form. Its own record lists a doubt.", "r²SCAN+rVV10": 0.41, "HSE06-D3(BJ)": 0.43, "rev-vdW-DF2": 0.12, "RPBE": -0.3, "ωB97M-V": 0.56}, {"member": "fluorinated monoclinic ZrO₂(-111), with 18.0 F per nm²", "note": "[surface] + 2 N₂H₄ → [vacancy] + ZrF₄(N₂H₄)₂. It starts from a rebuilt surface, 0.85 eV below the prepared one in r²SCAN+rVV10, in which the Zr atom has already come out onto the surface, 6.4 Å from its site, and has 6 F as neighbours. An O and an F have also traded sites 8 Å from that atom, which gives 0.2 eV of that gain. The whole face can rebuild to a lower form. Its own record lists a doubt.", "r²SCAN+rVV10": 0.41, "HSE06-D3(BJ)": 0.41, "rev-vdW-DF2": 0.12}, {"member": "fluorinated rutile SnO₂(110), with 9.3 F per nm²", "note": "[surface] + 2 N₂H₄ → [vacancy] + SnF₄(N₂H₄)₂. Its own record lists a doubt.", "r²SCAN+rVV10": 3.09, "HSE06-D3(BJ)": 3.18, "rev-vdW-DF2": 2.19, "RPBE": 0.95, "ωB97M-V": 3.33}, {"member": "fluorinated wurtzite ZnO(10-10), with 11.9 F per nm²", "note": "[surface] + 2 N₂H₄ → [vacancy] + ZnF₂(N₂H₄)₂. Around the vacancy, 1 of the surface's own O has changed site. That state's energy includes this, on which the methods can differ much. The whole face can rebuild to a lower form.", "r²SCAN+rVV10": 0.51, "HSE06-D3(BJ)": 0.54, "rev-vdW-DF2": 0.3, "RPBE": 0.1, "ωB97M-V": 0.57}, {"member": "fluorinated α-Al₂O₃(0001), with 10.2 F per nm²", "note": "[surface] + 2 N₂H₄ → [vacancy] + AlF₃(N₂H₄)₂. It starts from a rebuilt surface, 0.97 eV below the prepared one in r²SCAN+rVV10, in which the Al atom has moved 5.5 Å and has 3 F and 3 O as neighbours. Its own record lists a doubt.", "r²SCAN+rVV10": 1.42, "HSE06-D3(BJ)": 1.47, "rev-vdW-DF2": 1.2, "RPBE": 0.75, "ωB97M-V": 1.45}, {"member": "fluorinated α-Al₂O₃(0001), with 15.3 F per nm²", "note": "[surface] + 2 N₂H₄ → [vacancy] + AlF₃(N₂H₄)₂. Its own record lists a doubt.", "r²SCAN+rVV10": 1.82, "HSE06-D3(BJ)": 1.79, "rev-vdW-DF2": 1.32, "RPBE": 0.33, "ωB97M-V": 1.82}, {"member": "fluorinated β-Ga₂O₃(010), with 11.6 F per nm²", "note": "[surface] + 2 N₂H₄ → [vacancy] + GaF₃(N₂H₄)₂. In r²SCAN+rVV10 the vacancy can heal by 1.2 eV. The whole face can rebuild to a lower form.", "r²SCAN+rVV10": 2.02, "HSE06-D3(BJ)": 1.71, "rev-vdW-DF2": 1.42, "RPBE": 0.29, "ωB97M-V": 2.17}, {"member": "α-AlF₃(01-12) at its fivefold site", "note": "[surface] + 2 N₂H₄ → [vacancy] + AlF₃(N₂H₄)₂. In r²SCAN+rVV10 the vacancy can heal by 0.7 eV.", "r²SCAN+rVV10": 2.66, "HSE06-D3(BJ)": 2.42, "rev-vdW-DF2": 2.07, "RPBE": 1.12, "ωB97M-V": 2.61}, {"member": "α-AlF₃(01-12) at its sixfold site", "note": "[surface] + 2 N₂H₄ → [vacancy] + AlF₃(N₂H₄)₂. In r²SCAN+rVV10 the vacancy can heal by 0.8 eV.", "r²SCAN+rVV10": 2.73, "HSE06-D3(BJ)": 2.49, "rev-vdW-DF2": 2.13, "RPBE": 1.2, "ωB97M-V": 2.67}, {"member": "α-AlF₃(01-12) with one added AlF₃ unit", "note": "[surface] + 2 N₂H₄ → [vacancy] + AlF₃(N₂H₄)₂.", "r²SCAN+rVV10": 0.48, "HSE06-D3(BJ)": 0.38, "rev-vdW-DF2": 0.16, "RPBE": -0.3, "ωB97M-V": 0.47}, {"member": "β-ZrF₄(100)", "note": "[surface] + 2 N₂H₄ → [vacancy] + ZrF₄(N₂H₄)₂.", "r²SCAN+rVV10": 1.21, "HSE06-D3(BJ)": 1.05, "rev-vdW-DF2": 0.59, "RPBE": -0.57, "ωB97M-V": 1.3}, {"member": "β-ZrF₄(100) with one added ZrF₄ unit", "note": "[surface] + 2 N₂H₄ → [vacancy] + ZrF₄(N₂H₄)₂. It starts from a rebuilt surface, 0.06 eV below the prepared one in r²SCAN+rVV10, in which the Zr atom has 6 F as neighbours. HSE06-D3(BJ), rev-vdW-DF2 and above all RPBE put the prepared surface below the rebuilt one, which shifts their values wherever only one side is rebuilt.", "ωB97M-V": -0.07}]}, {"quantity": "the energy of the whole removal from the bulk crystal, in eV", "methods_and_checks": ["A model of a step in thermal atomic layer etching. Materials and reagents are varied systematically, so this pair needn't be a known or workable etch. Each value is the energy of its equation's right side less the left, so a large positive one is a very unfavourable step. What isn't in square brackets is a gas. Each gas is the one written molecule, though some would condense or form dimers, as those of Al and Ga do strongly. Plane-wave PAW DFT, with no zero-point terms. Learned potentials proposed the structures, r²SCAN+rVV10 converged them, and any other method is a single point on those. RPBE has no dispersion term, so can put a state that dispersion binds, as it does a large adsorbed molecule, far too high. This sort of step hasn't been checked against measurements on surfaces. With two or more ligands on the atom, one search alone can miss a far lower form. "], "members": [{"member": "GaF₃(01-12) at its fivefold site", "note": "[Ga's share of the crystal] + 2 N₂H₄ → GaF₃(N₂H₄)₂. It doesn't depend on the face.", "r²SCAN+rVV10": -0.03, "HSE06-D3(BJ)": -0.11, "rev-vdW-DF2": -0.35, "RPBE": -0.78, "ωB97M-V": 0.02}, {"member": "HfF₄(100)", "note": "[Hf's share of the crystal] + 2 N₂H₄ → HfF₄(N₂H₄)₂. It doesn't depend on the face.", "r²SCAN+rVV10": 0.36, "HSE06-D3(BJ)": 0.23, "rev-vdW-DF2": -0.09, "RPBE": -0.84, "ωB97M-V": 0.46}, {"member": "InF₃(01-12)", "note": "[In's share of the crystal] + 2 N₂H₄ → InF₃(N₂H₄)₂. It doesn't depend on the face.", "r²SCAN+rVV10": 0.72, "HSE06-D3(BJ)": 0.59, "RPBE": -0.06, "ωB97M-V": 0.69}, {"member": "LaF₃(0001)", "note": "[La's share of the crystal] + 2 N₂H₄ → LaF₃(N₂H₄)₂. It doesn't depend on the face.", "r²SCAN+rVV10": 2.44, "HSE06-D3(BJ)": 2.41, "rev-vdW-DF2": 1.99, "RPBE": 1.11, "ωB97M-V": 2.62}, {"member": "LiF(100)", "note": "[Li's share of the crystal] + 2 N₂H₄ → LiF(N₂H₄)₂. It doesn't depend on the face.", "r²SCAN+rVV10": 1.02, "HSE06-D3(BJ)": 1.19, "rev-vdW-DF2": 0.88, "RPBE": 0.82, "ωB97M-V": 1.03}, {"member": "MgF₂(110)", "note": "[Mg's share of the crystal] + 2 N₂H₄ → MgF₂(N₂H₄)₂. It doesn't depend on the face.", "r²SCAN+rVV10": 1.66, "HSE06-D3(BJ)": 1.67, "rev-vdW-DF2": 1.37, "RPBE": 1.1, "ωB97M-V": 1.61}, {"member": "ScF₃(100) at its fivefold site", "note": "[Sc's share of the crystal] + 2 N₂H₄ → ScF₃(N₂H₄)₂. It doesn't depend on the face. Its own record lists a doubt.", "r²SCAN+rVV10": 1.02, "HSE06-D3(BJ)": 1.09, "ωB97M-V": 1.11}, {"member": "SnF₄(001)", "note": "[Sn's share of the crystal] + 2 N₂H₄ → SnF₄(N₂H₄)₂. It doesn't depend on the face.", "r²SCAN+rVV10": -0.73, "HSE06-D3(BJ)": -0.81, "rev-vdW-DF2": -1.03, "RPBE": -1.43, "ωB97M-V": -0.69}, {"member": "ZnF₂(110)", "note": "[Zn's share of the crystal] + 2 N₂H₄ → ZnF₂(N₂H₄)₂. It doesn't depend on the face.", "r²SCAN+rVV10": 0.6, "HSE06-D3(BJ)": 0.53, "rev-vdW-DF2": 0.26, "RPBE": -0.03, "ωB97M-V": 0.62}, {"member": "α-AlF₃(01-12) at its fivefold site", "note": "[Al's share of the crystal] + 2 N₂H₄ → AlF₃(N₂H₄)₂. It doesn't depend on the face.", "r²SCAN+rVV10": 0.4, "rev-vdW-DF2": 0.14, "RPBE": -0.3, "ωB97M-V": 0.41}, {"member": "α-AlF₃(01-12) at its sixfold site", "note": "[Al's share of the crystal] + 2 N₂H₄ → AlF₃(N₂H₄)₂. It doesn't depend on the face.", "r²SCAN+rVV10": 0.4, "rev-vdW-DF2": 0.14, "RPBE": -0.3, "ωB97M-V": 0.41}, {"member": "α-AlF₃(01-12) with one added AlF₃ unit", "note": "[Al's share of the crystal] + 2 N₂H₄ → AlF₃(N₂H₄)₂. It doesn't depend on the face.", "r²SCAN+rVV10": 0.4, "rev-vdW-DF2": 0.14, "RPBE": -0.3, "ωB97M-V": 0.41}, {"member": "β-ZrF₄(100)", "note": "[Zr's share of the crystal] + 2 N₂H₄ → ZrF₄(N₂H₄)₂. It doesn't depend on the face.", "r²SCAN+rVV10": 0.35, "HSE06-D3(BJ)": 0.23, "rev-vdW-DF2": -0.08, "RPBE": -0.85, "ωB97M-V": 0.43}, {"member": "β-ZrF₄(100) with one added ZrF₄ unit", "note": "[Zr's share of the crystal] + 2 N₂H₄ → ZrF₄(N₂H₄)₂. It doesn't depend on the face.", "r²SCAN+rVV10": 0.35, "HSE06-D3(BJ)": 0.23, "rev-vdW-DF2": -0.08, "RPBE": -0.85, "ωB97M-V": 0.43}]}]}